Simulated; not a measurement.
{"formula": "Ti3IrAl2C", "space_group": "Fd-3m", "property": "orbital make-up of the electronic states", "method": {"name": "r²SCAN, with Löwdin's projections of the states", "program": "our DFT code", "known_error": "In our tests on 61 crystals, our DFT code and VASP agreed within 0.05 eV on a centre and 1 point on a share nine times in ten, but another choice of orbitals often changes a share by 10 to 60% of itself, and typically moves a centre by 0.1 eV, or by 0.3 for an early metal's d and 0.7 for a metal's p."}, "notes": ["Our DFT code projects the states on free atoms' orbitals, made orthogonal by Löwdin's method, and our own script averages over energy, so counts and shares are approximate.", "A shell's centre is the mean energy of the middle 80% of its filled states, over all its element's atoms, and its marks are the means around their 10% and 90% points. Its count includes its share of the bonds, so a formally empty shell has one too.", "Energies are from the Fermi level, and states are counted down to −12 eV, or −17 for Ti 3d, Al 3p and C 2p. A shell may have gaps between its marks, so its centre is a mean and needn't be a level. Weight in a distant band can pull a mark far out, and the centre too.", "Densities of states are of both spins, and are converged to about 5%, except beside narrow peaks and in dips. Those at the Fermi level are averaged over about 0.1 eV, so beside a steep edge they take in its tail.", "The rest of the states lies in shells that aren't named, such as most elements' outer s, or in no orbital, as between the atoms. Most metals' empty p shells aren't projected on, so their neighbours' counts and shares take in part of that weight.", "These states are calculated without spin–orbit coupling, which would split Ir 5d."], "structure": {"origin_choice": 2, "cell": {"a": 11.563}, "sites": [["Ti", "48f", 0.4377, 0.125, 0.125], ["Ir", "16c", 0, 0, 0], ["Al", "32e", 0.21, 0.21, 0.21], ["C", "16d", 0.5, 0.5, 0.5]], "relaxed_in": "r²SCAN", "starting_structure": "a guess, made by putting other elements into another crystal's structure, and relaxing or resizing it with learned potentials"}, "values": {"filled_shells": {"Ti 3d": {"electrons_per_atom": 2.8, "centre_eV": -1.9, "lower_mark_eV": -5.2, "upper_mark_eV": -0.3}, "Ir 5d": {"electrons_per_atom": 8.1, "centre_eV": -3.36, "lower_mark_eV": -5.2, "upper_mark_eV": -1.6}, "Al 3p": {"electrons_per_atom": 2.4, "centre_eV": -3.31, "lower_mark_eV": null, "upper_mark_eV": -0.7}, "C 2p": {"electrons_per_atom": 3.4, "centre_eV": -3.23, "lower_mark_eV": -4.9, "upper_mark_eV": -2.2}}, "states_at_the_fermi_level_per_eV_per_atom": 0.57, "mean_states_per_eV_per_atom_in_ranges_from_the_fermi_level": {"−1.5 to 0 eV": 0.66, "−0.3 to 0 eV": 0.57, "0 to 0.3 eV": 0.63, "0 to 1.5 eV": 0.52}, "shares_at_the_fermi_level_percent": {"Ti 3d": 76, "Al 3p": 11, "Ir 5d": 6, "C 2p": 1, "the rest": 5}, "states_at_the_fermi_level_per_eV_per_atom_of_its_element": {"Ti 3d": 1.02, "Ir 5d": 0.24, "Al 3p": 0.22, "C 2p": 0.056}}, "ground_state": {"method": "r²SCAN", "program": "our DFT code", "energy_above_hull_meV_per_atom": 0, "magnetic_order": "none"}, "notes_on_the_results": {"notes": ["Part of Al 3p lies far down, among the s bands, which pull its lower mark down to −7.4 eV, so that isn't given as a value.", "Within 1.5 eV of the Fermi level the density of states, per eV and atom and averaged over about 0.1 eV, is highest (0.98) at −1.10 eV. It stays above half of that from −1.33 to +0.28 eV. Within 1.5 eV of the Fermi level it is lowest (0.33) at +0.55 eV.", "The remaining notes are on the crystal's structure and ground state.", "Spin–orbit coupling takes the ground state's density of states at the Fermi level from 0.57 to 0.69 per eV per atom."]}, "run_times": {"this_property": ["Our DFT code, r²SCAN single point with density of states (28 atoms, 6×6×6 k-mesh, 10×10×10 k-mesh for the density of states): 19 s on 16 vCPUs (AMD EPYC)."]}}